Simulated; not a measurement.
{"material": "Fddd RuAl₂(101) on Pna2₁ ZnSiN₂(010)", "family": "junctions of semiconductors and insulators", "design": {"substrate": "ZnSiN2", "film": "RuAl2", "fit": 1}, "method": "One abrupt interface between two stoichiometric slabs in vacuum, at 0 K, with the film strained to the substrate. Indices are on the axes of each space group's standard setting. Each crystal was relaxed beforehand in r²SCAN+rVV10 in VASP. The learned potential PET-MAD ranked its faces and endings, and with D3 chose the arrangement, and but for magnetic metals and some other magnets set the film's thinning and inner displacements and each slab's far face, which DFT holds as they are. r²SCAN+rVV10 in our DFT code (PAW, 480 eV, dipole correction) relaxed up to 6 Å on each side of the interface, and the same atoms of each slab alone, for up to three pairs of endings. The values are those of the pair with the highest work of separation less the cost of its two cuts, which is the potential's less what the bare slabs gain in DFT. Band edges are those of the unstrained bulk crystals in HSE06, plus any spin–orbit shift from r²SCAN in VASP, lined up by the atoms' potentials in each slab's middle, and followed to the interface along any field there.", "check_against_measurements": {"summary": "The valence offsets were compared with published measurements on 103 pairs, whatever face was measured, and the conduction offsets on 40, many of them derived from measured gaps. They were 0.91 and 0.93 eV off (root mean square). Half of the valence offsets were within 0.38 eV, but 19 missed by over 1 eV, and the worst by 3.9 eV. Sorted afterwards, those with a face that is said to be made neutral by a partly filled plane, or with a warning of a field, did no better than predicting no change, and those with a gap of over 6 eV were about 1.2 eV off. The work and the dipole are unchecked. About a fifth of the library was added after this comparison: most of its magnets, ordered alloys and semimetals, every crystal of over 24 atoms, and those with Pr, Nd or a noble gas.", "properties": {"valence offset": {"bar": "missed, with a mean error in a change of 0.92 eV, against a bar of 0.35 and 1.76 for predicting no change", "least_change_taken_as_resolved": "0.95 eV"}, "conduction offset": {"bar": "missed, with a mean error in a change of 0.70 eV, against a bar of 0.35 and 1.42 for predicting no change", "least_change_taken_as_resolved": "0.95 eV"}}}, "warnings": ["Nothing tests how far the two crystals would react in time, or whether this interface could be grown. Other faces, endings or oxygen contents can give very different values."], "caution": "Some of these results are doubtful; see the notes after them.", "substrate": {"formula": "ZnSiN2", "space_group": "Pna2_1", "lattice_lengths_A": [5.229, 6.244, 5.019], "face": "(010)", "cells_in_the_ending": 1, "outer_planes_before_relaxing": "ZnSiN, N at 0.3 Å, ZnSiN at 1.7 Å, N at 1.9 Å", "on_the_relaxed_bare_face": "each element's outermost atom lies at a depth of 0.0 Å for N, 0.3 Å for Zn and 0.5 Å for Si", "hse06_gap_eV": 4.88, "r2scan_rvv10_gap_without_spin_orbit_coupling_eV": 3.86, "spin_orbit_coupling_included": true, "bare_ionisation_energy_eV": 7.25, "bare_electron_affinity_eV": 2.37}, "film": {"formula": "RuAl2", "space_group": "Fddd", "lattice_lengths_A": [4.699, 7.963, 8.772], "face": "(101)", "cells_in_the_ending": 1, "outer_planes_before_relaxing": "Ru₂Al₄, Ru₂Al₄ at 2.1 Å", "on_the_relaxed_bare_face": "each element's outermost atom lies at a depth of 0.0 Å for Al and 0.3 Å for Ru", "note": "The lattice lengths are the unstrained crystal's, and the bare levels the strained film's.", "hse06_gap_eV": 0.59, "r2scan_rvv10_gap_without_spin_orbit_coupling_eV": 0.18, "spin_orbit_coupling_included": true, "bare_ionisation_energy_eV": 4.56, "bare_electron_affinity_eV": 3.97}, "fit": "2 cells of RuAl₂(101) on 3 of ZnSiN₂(010), with [10-1] along [001], in 78.7 Å² and 276 atoms; the film is strained by +0.9% and −1.5% in the plane and +0.1% along its normal", "values": {"valence_offset_eV": 2.91, "conduction_offset_eV": -1.38, "work_of_separation_J_per_m2": 2.47, "shortest_distance_across_A": 1.96, "interface_dipole_eV": 0.22, "alignment": "straddling (type I), with the lower conduction edge in RuAl₂ and the higher valence edge in RuAl₂"}, "standard_errors": {}, "definitions": {"valence_offset_eV": "The film's valence edge less the substrate's.", "conduction_offset_eV": "The film's conduction edge less the substrate's.", "work_of_separation_J_per_m2": "The energy to part the interface into two relaxed slabs, with the film still strained.", "shortest_distance_across_A": "The shortest distance between an atom of the substrate and one of the film.", "interface_dipole_eV": "How far joining raises the film's levels against the substrate's, from where a common vacuum level puts them."}, "search": ["the learned potential PET-MAD, with D3's dispersion, relaxed 32 placings of 2 pairs of endings, and has a work of separation of 2.77 J/m² for this one", "ZnSiN₂ ends, before relaxing and in one cell of its face, in ZnSiN, N at 0.3 Å, ZnSiN at 1.7 Å, N at 1.9 Å", "RuAl₂ ends, before relaxing and in one cell of its face, in Ru₂Al₄, Ru₂Al₄ at 2.1 Å"], "other_endings": ["in the same DFT with ZnSiN₂ ending in another arrangement of the same planes, which ranks 0.15 J/m² behind: valence offset +2.65 eV, conduction offset −1.64 eV, dipole −0.07 eV and work of separation 2.23 J/m², with a bare ionisation energy of 7.28 eV for ZnSiN₂ and Al–N nearest across (its joined cell's furthest atom, of Al, moved 0.62 Å; less sure, for next to no gap in the joined cell and states deep in a bare slab's gap)"], "bonding": "shortest distance across 1.96 Å (Al–N, the film's atom first); contacts within 1.17 times their covalent radii and 0.7 Å of both atoms' shortest: Al–N 7.6 per nm² at 1.96–2.00 Å, Ru–N 2.5 per nm² at 2.32–2.37 Å, Ru–Si 2.5 per nm² at 2.38–2.66 Å, Al–Si 3.8 per nm² at 2.40–2.56 Å, Al–Zn 2.5 per nm² at 2.48–2.49 Å, Ru–Zn 3.8 per nm² at 2.53–2.70 Å", "structure": {"cell_A": [[5.019, 0.0, 0.0], [0.0, 15.687, 0.0], [0.0, 0.0, 53.76]], "symbols": "N Zn Si N N Si Zn N N Zn Si N N Si Zn N N Zn Si N N Si Zn N N Zn Si N N Si Zn N N Zn Si N N Si Zn N N Zn Si N N Si Zn N N Zn Si N N Si Zn N N Zn Si N N Si Zn N N Zn Si N N Si Zn N N Zn Si N N Si Zn N N Zn Si N N Si Zn N N Zn Si N N Si Zn N N Zn Si N N Si Zn N N Zn Si N N Si Zn N N Zn Si N N Si Zn N N Zn Si N N Si Zn N N Zn Si N N Si Zn N N Zn Si N N Si Zn N Ru Ru Al Al Al Al Ru Ru Al Al Al Al Ru Ru Al Al Al Al Ru Ru Al Al Al Al Ru Ru Al Al Al Al Ru Ru Al Al Al Al Ru Ru Al Al Al Al Ru Ru Al Al Al Al Ru Ru Al Al Al Al Ru Ru Al Al Al Al Ru Ru Al Al Al Al Ru Ru Al Al Al Al Ru Ru Al Al Al Al Ru Ru Al Al Al Al Ru Ru Al Al Al Al Ru Ru Al Al Al Al Ru Ru Al Al Al Al Ru Ru Al Al Al Al Ru Ru Al Al Al Al Ru Ru Al Al Al Al Ru Ru Al Al Al Al Ru Ru Al Al Al Al", "substrate_atoms": 144, "positions_from_the_learned_potential_A": [[0.75, 2.89, 6.77], [4.91, 4.56, 7.08], [2.29, 3.15, 7.26], [3.0, 4.67, 7.16], [3.0, 2.05, 8.34], [2.5, 0.39, 8.51], [5.01, 2.13, 8.45], [0.76, 0.28, 8.69], [3.27, 4.96, 9.94], [2.51, 3.07, 10.12], [5.02, 4.85, 10.1], [0.47, 3.17, 10.24], [0.48, 0.56, 11.49], [5.02, 2.23, 11.64], [2.51, 0.44, 11.66], [3.28, 2.32, 11.81], [0.77, 2.91, 13.05], [0.0, 4.79, 13.21], [2.51, 2.99, 13.21], [2.99, 4.67, 13.38], [2.99, 2.05, 14.6], [2.51, 0.38, 14.77], [0.0, 2.18, 14.77], [0.77, 0.29, 14.93], [3.28, 4.94, 16.17], [2.51, 3.05, 16.33], [5.02, 4.85, 16.33], [0.48, 3.18, 16.5], [0.48, 0.56, 17.72], [5.02, 2.23, 17.89], [2.51, 0.44, 17.9], [3.28, 2.32, 18.06], [0.77, 2.9, 19.3], [0.01, 4.79, 19.43], [2.51, 2.99, 19.47], [3.0, 4.66, 19.6], [2.98, 2.06, 20.9], [2.46, 0.39, 21.02], [5.02, 2.2, 21.03], [0.72, 0.31, 21.16], [3.32, 4.91, 22.38], [2.57, 3.02, 22.71], [0.04, 4.87, 22.57], [0.54, 3.2, 22.79], [0.45, 0.58, 23.9], [0.04, 2.23, 24.13], [2.32, 15.58, 24.19], [3.4, 2.57, 24.56], [0.75, 8.12, 6.77], [4.91, 9.79, 7.08], [2.29, 8.38, 7.26], [3.0, 9.9, 7.16], [3.0, 7.28, 8.34], [2.5, 5.61, 8.51], [5.01, 7.36, 8.45], [0.76, 5.51, 8.69], [3.27, 10.19, 9.94], [2.51, 8.3, 10.12], [5.02, 10.07, 10.1], [0.47, 8.4, 10.24], [0.48, 5.79, 11.49], [5.02, 7.46, 11.64], [2.51, 5.67, 11.66], [3.28, 7.55, 11.81], [0.77, 8.13, 13.05], [0.0, 10.02, 13.21], [2.51, 8.22, 13.21], [2.99, 9.89, 13.38], [2.99, 7.28, 14.6], [2.51, 5.61, 14.77], [0.0, 7.41, 14.77], [0.77, 5.52, 14.93], [3.28, 10.17, 16.17], [2.51, 8.28, 16.33], [5.02, 10.08, 16.33], [0.48, 8.41, 16.5], [0.48, 5.79, 17.72], [5.02, 7.46, 17.89], [2.51, 5.67, 17.9], [3.28, 7.55, 18.06], [0.77, 8.13, 19.29], [0.0, 10.01, 19.42], [2.51, 8.21, 19.45], [2.99, 9.89, 19.59], [3.01, 7.27, 20.84], [2.53, 5.59, 20.98], [0.02, 7.4, 21.02], [0.8, 5.51, 21.16], [3.3, 10.14, 22.33], [2.52, 8.25, 22.55], [0.01, 10.08, 22.52], [0.51, 8.44, 22.72], [0.54, 5.86, 23.9], [0.05, 7.57, 24.17], [2.56, 5.77, 23.96], [3.33, 7.6, 24.27], [0.75, 13.34, 6.77], [4.91, 15.02, 7.08], [2.29, 13.61, 7.26], [3.0, 15.13, 7.16], [3.0, 12.5, 8.34], [2.5, 10.84, 8.51], [5.01, 12.59, 8.45], [0.76, 10.74, 8.69], [3.27, 15.42, 9.94], [2.51, 13.53, 10.12], [5.02, 15.3, 10.1], [0.47, 13.63, 10.24], [0.48, 11.02, 11.49], [5.02, 12.69, 11.64], [2.51, 10.9, 11.66], [3.28, 12.78, 11.81], [0.77, 13.36, 13.05], [0.0, 15.25, 13.21], [2.51, 13.45, 13.21], [2.99, 15.12, 13.38], [2.99, 12.51, 14.6], [2.51, 10.84, 14.77], [0.0, 12.64, 14.77], [0.77, 10.75, 14.93], [3.28, 15.4, 16.17], [2.51, 13.51, 16.33], [5.02, 15.31, 16.33], [0.48, 13.64, 16.5], [0.48, 11.02, 17.72], [5.02, 12.69, 17.89], [2.51, 10.89, 17.9], [3.28, 12.78, 18.06], [0.77, 13.38, 19.28], [5.0, 15.26, 19.43], [2.5, 13.47, 19.44], [2.97, 15.14, 19.63], [2.98, 12.51, 20.84], [2.51, 10.84, 20.95], [5.01, 12.64, 20.97], [0.78, 10.77, 21.14], [3.21, 15.37, 22.42], [2.48, 13.44, 22.58], [4.95, 15.32, 22.56], [0.44, 13.66, 22.68], [0.5, 11.07, 23.9], [4.97, 12.74, 24.06], [2.53, 10.86, 23.94], [3.27, 12.72, 24.33], [2.11, 6.41, 46.65], [4.62, 8.31, 46.65], [2.14, 8.95, 46.99], [4.64, 5.78, 46.99], [2.02, 11.79, 46.84], [4.53, 10.77, 46.85], [3.19, 10.32, 44.71], [0.68, 12.24, 44.7], [3.24, 5.08, 44.8], [0.73, 9.65, 44.8], [3.15, 7.75, 44.74], [0.64, 6.98, 44.74], [4.31, 6.38, 42.65], [1.8, 8.34, 42.65], [4.31, 8.97, 42.69], [1.8, 5.75, 42.69], [4.27, 11.64, 42.69], [1.76, 10.93, 42.69], [0.4, 10.3, 40.61], [2.91, 12.27, 40.61], [0.4, 5.04, 40.61], [2.91, 9.69, 40.61], [0.4, 7.72, 40.61], [2.91, 7.01, 40.61], [1.52, 6.38, 38.54], [4.03, 8.35, 38.53], [1.52, 8.96, 38.53], [4.03, 5.77, 38.54], [1.52, 11.64, 38.53], [4.03, 10.93, 38.53], [2.64, 10.3, 36.46], [0.13, 12.27, 36.46], [2.64, 5.04, 36.46], [0.13, 9.69, 36.46], [2.64, 7.72, 36.46], [0.13, 7.01, 36.46], [3.76, 6.38, 34.39], [1.25, 8.35, 34.38], [3.76, 8.96, 34.39], [1.25, 5.77, 34.39], [3.76, 11.64, 34.39], [1.25, 10.93, 34.39], [4.88, 10.3, 32.31], [2.37, 12.27, 32.31], [4.88, 5.04, 32.31], [2.37, 9.69, 32.31], [4.88, 7.72, 32.31], [2.37, 7.01, 32.31], [0.97, 6.36, 30.29], [3.47, 8.35, 30.29], [0.94, 8.97, 30.19], [3.47, 5.76, 30.23], [0.98, 11.63, 30.22], [3.49, 10.92, 30.21], [2.03, 10.34, 28.19], [4.58, 12.26, 28.13], [2.07, 5.06, 28.09], [4.49, 9.67, 28.05], [2.22, 7.74, 28.2], [4.71, 6.97, 28.24], [3.23, 6.41, 26.28], [0.65, 8.23, 26.37], [3.06, 8.88, 25.73], [0.65, 5.71, 25.84], [3.16, 11.81, 26.12], [0.64, 10.55, 25.79], [2.11, 14.25, 46.65], [4.62, 0.47, 46.65], [2.14, 1.1, 46.99], [4.64, 13.62, 46.99], [2.02, 3.95, 46.84], [4.53, 2.93, 46.85], [3.19, 2.48, 44.71], [0.68, 4.4, 44.7], [3.24, 12.92, 44.8], [0.73, 1.8, 44.8], [3.15, 15.59, 44.74], [0.64, 14.82, 44.74], [4.31, 14.23, 42.65], [1.8, 0.5, 42.65], [4.31, 1.13, 42.69], [1.8, 13.6, 42.69], [4.27, 3.8, 42.69], [1.76, 3.09, 42.69], [0.4, 2.46, 40.61], [2.91, 4.42, 40.61], [0.4, 12.88, 40.61], [2.91, 1.85, 40.61], [0.4, 15.56, 40.61], [2.91, 14.85, 40.61], [1.52, 14.22, 38.54], [4.03, 0.5, 38.53], [1.52, 1.11, 38.53], [4.03, 13.61, 38.54], [1.52, 3.8, 38.53], [4.03, 3.08, 38.53], [2.64, 2.46, 36.46], [0.13, 4.42, 36.46], [2.64, 12.88, 36.46], [0.13, 1.85, 36.46], [2.64, 15.56, 36.46], [0.13, 14.85, 36.46], [3.76, 14.22, 34.39], [1.25, 0.5, 34.38], [3.76, 1.11, 34.39], [1.25, 13.61, 34.39], [3.76, 3.8, 34.39], [1.25, 3.08, 34.39], [4.88, 2.46, 32.31], [2.37, 4.42, 32.31], [4.88, 12.88, 32.31], [2.37, 1.85, 32.31], [4.88, 15.56, 32.31], [2.37, 14.85, 32.31], [0.98, 14.22, 30.25], [3.5, 0.5, 30.27], [0.99, 1.11, 30.25], [3.5, 13.6, 30.24], [1.02, 3.8, 30.24], [3.53, 3.1, 30.26], [2.12, 2.46, 28.23], [4.61, 4.39, 28.17], [2.07, 12.92, 28.18], [4.58, 1.8, 28.19], [2.14, 15.59, 28.16], [4.63, 14.86, 28.19], [3.21, 14.3, 26.23], [0.69, 0.59, 26.18], [3.2, 1.27, 26.04], [0.74, 13.71, 26.12], [3.3, 3.99, 25.92], [0.82, 3.07, 26.34]], "relaxed_positions_A": [[0.75, 2.89, 6.77], [4.91, 4.56, 7.08], [2.29, 3.15, 7.26], [3.0, 4.67, 7.16], [3.0, 2.05, 8.34], [2.5, 0.39, 8.51], [5.01, 2.13, 8.45], [0.76, 0.28, 8.69], [3.27, 4.96, 9.94], [2.51, 3.07, 10.12], [5.02, 4.85, 10.1], [0.47, 3.17, 10.24], [0.48, 0.56, 11.49], [5.02, 2.23, 11.64], [2.51, 0.44, 11.66], [3.28, 2.32, 11.81], [0.77, 2.91, 13.05], [0.0, 4.79, 13.21], [2.51, 2.99, 13.21], [2.99, 4.67, 13.38], [2.99, 2.05, 14.6], [2.51, 0.38, 14.77], [0.0, 2.18, 14.77], [0.77, 0.29, 14.93], [3.28, 4.94, 16.17], [2.51, 3.05, 16.33], [5.02, 4.85, 16.33], [0.48, 3.18, 16.5], [0.48, 0.56, 17.72], [5.02, 2.23, 17.89], [2.51, 0.44, 17.9], [3.28, 2.32, 18.06], [0.77, 2.9, 19.3], [0.01, 4.79, 19.44], [2.51, 2.98, 19.47], [3.0, 4.66, 19.6], [2.98, 2.06, 20.9], [2.47, 0.39, 21.03], [5.02, 2.2, 21.05], [0.73, 0.31, 21.16], [3.32, 4.91, 22.38], [2.56, 3.02, 22.73], [0.04, 4.86, 22.59], [0.54, 3.2, 22.8], [0.46, 0.59, 23.9], [0.05, 2.23, 24.17], [2.34, 15.6, 24.2], [3.41, 2.58, 24.57], [0.75, 8.12, 6.77], [4.91, 9.79, 7.08], [2.29, 8.38, 7.26], [3.0, 9.9, 7.16], [3.0, 7.28, 8.34], [2.5, 5.61, 8.51], [5.01, 7.36, 8.45], [0.76, 5.51, 8.69], [3.27, 10.19, 9.94], [2.51, 8.3, 10.12], [5.02, 10.07, 10.1], [0.47, 8.4, 10.24], [0.48, 5.79, 11.49], [5.02, 7.46, 11.64], [2.51, 5.67, 11.66], [3.28, 7.55, 11.81], [0.77, 8.13, 13.05], [0.0, 10.02, 13.21], [2.51, 8.22, 13.21], [2.99, 9.89, 13.38], [2.99, 7.28, 14.6], [2.51, 5.61, 14.77], [0.0, 7.41, 14.77], [0.77, 5.52, 14.93], [3.28, 10.17, 16.17], [2.51, 8.28, 16.33], [5.02, 10.08, 16.33], [0.48, 8.41, 16.5], [0.48, 5.79, 17.72], [5.02, 7.46, 17.89], [2.51, 5.67, 17.9], [3.28, 7.55, 18.06], [0.77, 8.13, 19.29], [0.01, 10.01, 19.43], [2.51, 8.21, 19.45], [3.0, 9.89, 19.59], [3.01, 7.27, 20.83], [2.53, 5.59, 20.99], [0.02, 7.39, 21.02], [0.8, 5.51, 21.17], [3.32, 10.14, 22.33], [2.52, 8.26, 22.56], [0.03, 10.08, 22.53], [0.51, 8.44, 22.72], [0.53, 5.86, 23.92], [0.04, 7.58, 24.18], [2.54, 5.78, 23.96], [3.31, 7.61, 24.27], [0.75, 13.34, 6.77], [4.91, 15.02, 7.08], [2.29, 13.61, 7.26], [3.0, 15.13, 7.16], [3.0, 12.5, 8.34], [2.5, 10.84, 8.51], [5.01, 12.59, 8.45], [0.76, 10.74, 8.69], [3.27, 15.42, 9.94], [2.51, 13.53, 10.12], [5.02, 15.3, 10.1], [0.47, 13.63, 10.24], [0.48, 11.02, 11.49], [5.02, 12.69, 11.64], [2.51, 10.9, 11.66], [3.28, 12.78, 11.81], [0.77, 13.36, 13.05], [0.0, 15.25, 13.21], [2.51, 13.45, 13.21], [2.99, 15.12, 13.38], [2.99, 12.51, 14.6], [2.51, 10.84, 14.77], [0.0, 12.64, 14.77], [0.77, 10.75, 14.93], [3.28, 15.4, 16.17], [2.51, 13.51, 16.33], [5.02, 15.31, 16.33], [0.48, 13.64, 16.5], [0.48, 11.02, 17.72], [5.02, 12.69, 17.89], [2.51, 10.89, 17.9], [3.28, 12.78, 18.06], [0.77, 13.38, 19.28], [5.0, 15.26, 19.44], [2.5, 13.47, 19.45], [2.97, 15.14, 19.63], [2.99, 12.51, 20.83], [2.52, 10.84, 20.96], [5.02, 12.64, 20.98], [0.79, 10.77, 21.14], [3.23, 15.36, 22.42], [2.5, 13.43, 22.6], [4.96, 15.32, 22.56], [0.47, 13.66, 22.69], [0.53, 11.06, 23.91], [5.03, 12.74, 24.09], [2.54, 10.87, 23.95], [3.31, 12.71, 24.34], [2.11, 6.41, 46.7], [4.63, 8.32, 46.69], [2.14, 8.95, 47.03], [4.64, 5.78, 47.04], [2.02, 11.8, 46.89], [4.53, 10.78, 46.9], [3.2, 10.32, 44.75], [0.69, 12.25, 44.75], [3.24, 5.08, 44.85], [0.73, 9.65, 44.85], [3.15, 7.75, 44.79], [0.64, 6.98, 44.79], [4.31, 6.39, 42.7], [1.8, 8.35, 42.7], [4.32, 8.98, 42.74], [1.81, 5.76, 42.74], [4.27, 11.65, 42.74], [1.76, 10.93, 42.74], [0.4, 10.31, 40.66], [2.91, 12.27, 40.65], [0.4, 5.04, 40.66], [2.91, 9.7, 40.66], [0.4, 7.73, 40.66], [2.91, 7.01, 40.66], [1.52, 6.39, 38.58], [4.03, 8.35, 38.58], [1.52, 8.96, 38.58], [4.03, 5.77, 38.58], [1.52, 11.65, 38.58], [4.03, 10.93, 38.58], [2.64, 10.31, 36.51], [0.13, 12.27, 36.51], [2.64, 5.04, 36.51], [0.13, 9.7, 36.51], [2.64, 7.73, 36.51], [0.13, 7.01, 36.51], [3.76, 6.39, 34.44], [1.25, 8.35, 34.43], [3.76, 8.96, 34.43], [1.25, 5.77, 34.43], [3.76, 11.65, 34.43], [1.25, 10.93, 34.43], [4.88, 10.31, 32.36], [2.37, 12.27, 32.36], [4.88, 5.04, 32.36], [2.37, 9.7, 32.36], [4.88, 7.73, 32.36], [2.37, 7.01, 32.36], [0.96, 6.37, 30.33], [3.45, 8.35, 30.33], [0.92, 8.98, 30.23], [3.45, 5.76, 30.29], [0.97, 11.65, 30.26], [3.48, 10.91, 30.25], [2.0, 10.37, 28.2], [4.56, 12.28, 28.16], [2.03, 5.08, 28.14], [4.45, 9.69, 28.07], [2.2, 7.78, 28.23], [4.7, 6.96, 28.29], [3.19, 6.42, 26.33], [0.61, 8.24, 26.4], [3.02, 8.87, 25.75], [0.61, 5.74, 25.88], [3.14, 11.88, 26.14], [0.62, 10.55, 25.81], [2.11, 14.26, 46.7], [4.63, 0.47, 46.69], [2.14, 1.11, 47.03], [4.64, 13.63, 47.04], [2.02, 3.96, 46.89], [4.53, 2.93, 46.9], [3.2, 2.48, 44.75], [0.69, 4.41, 44.75], [3.24, 12.93, 44.85], [0.73, 1.81, 44.85], [3.15, 15.59, 44.79], [0.64, 14.82, 44.79], [4.31, 14.23, 42.7], [1.8, 0.5, 42.7], [4.32, 1.13, 42.74], [1.81, 13.6, 42.74], [4.27, 3.8, 42.74], [1.76, 3.09, 42.74], [0.4, 2.46, 40.66], [2.91, 4.43, 40.65], [0.4, 12.88, 40.66], [2.91, 1.85, 40.66], [0.4, 15.57, 40.66], [2.91, 14.85, 40.66], [1.52, 14.23, 38.58], [4.03, 0.51, 38.58], [1.52, 1.12, 38.58], [4.03, 13.62, 38.58], [1.52, 3.8, 38.58], [4.03, 3.09, 38.58], [2.64, 2.46, 36.51], [0.13, 4.43, 36.51], [2.64, 12.88, 36.51], [0.13, 1.85, 36.51], [2.64, 15.57, 36.51], [0.13, 14.85, 36.51], [3.76, 14.23, 34.44], [1.25, 0.51, 34.43], [3.76, 1.12, 34.43], [1.25, 13.62, 34.43], [3.76, 3.8, 34.43], [1.25, 3.09, 34.43], [4.88, 2.46, 32.36], [2.37, 4.43, 32.36], [4.88, 12.88, 32.36], [2.37, 1.85, 32.36], [4.88, 15.57, 32.36], [2.37, 14.85, 32.36], [0.98, 14.23, 30.29], [3.5, 0.51, 30.3], [0.98, 1.12, 30.3], [3.49, 13.6, 30.28], [1.0, 3.81, 30.28], [3.51, 3.1, 30.3], [2.11, 2.47, 28.27], [4.58, 4.39, 28.2], [2.06, 12.95, 28.22], [4.57, 1.81, 28.23], [2.14, 15.6, 28.2], [4.62, 14.88, 28.23], [3.17, 14.35, 26.31], [0.68, 0.63, 26.2], [3.19, 1.28, 26.08], [0.71, 13.72, 26.17], [3.29, 3.99, 25.95], [0.8, 3.1, 26.39]], "largest_force_eV_per_A": 0.066}, "notes_on_the_results": {"warnings": ["Alone, the slab of RuAl₂ has states deep in its gap, as a face that isn't fully reconstructed does. Its bare levels, the dipole and the work may therefore be far from a real surface's, and so may the line-up where the crystals hardly bond.", "The joined cell has next to no gap in r²SCAN, so the offsets depend on how the states there are filled."]}, "run_times": ["structure search with the learned potential PET-MAD and D3 (276 atoms): 692 s on 16 vCPUs (AMD EPYC).", "r²SCAN+rVV10 potentials and edges of a bulk crystal in our DFT code, 2 runs (6 to 16 atoms): 5 to 6 s each on 16 vCPUs (AMD EPYC).", "HSE06 band edges of a bulk crystal in our DFT code, 2 runs (6 to 16 atoms): 12 s each on 16 vCPUs (Intel Xeon).", "r²SCAN+rVV10 relaxation of a slab in our DFT code, 5 runs (132 to 276 atoms): 185 to 1,231 s each on 16 vCPUs (AMD EPYC, Intel Xeon).", "r²SCAN+rVV10 single point of a slab in our DFT code, 5 runs (132 to 276 atoms): 61 to 469 s each on 16 vCPUs (AMD EPYC)."]}